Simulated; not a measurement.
{"what": "One Ar atom of 25 eV hits a rearranged form of amorphous Al₂O₃ with F, along the normal, as an ion from a plasma would", "aimed_at": "a point 0.1 Å from the highest Al atom", "series": "Other records change one of the energy, the projectile, the angle, the aim and the surface.", "method": "Born–Oppenheimer dynamics on r²SCAN forces from plane-wave PAW DFT in VASP, at a cutoff of 400 eV, with the PAW files Al_GW, O_GW_new, H_GW, F_GW_new and Ar_GW, the Γ point, Gaussian smearing of 0.08 eV and no dipole correction. Our script moved the atoms by velocity Verlet, with a varying time step. The slab was relaxed in r²SCAN, to forces of 0.04 eV/Å, and starts at rest, with no thermal or zero-point motion. The Ar arrives as a neutral atom with 25 eV far from the surface, and stands for an ion that has been neutralised on its way in. The atoms at the slab's back are on weak springs, with friction and a mass of at least 16 daltons, so that they take up the shock as a deep solid would. Atoms over 6.0 Å to the side of the first contact have a weaker friction, which takes up what would have spread sideways, unless the projectile has touched them or they're off their sites. Spin-polarised states are tried as atoms come loose. They're also tried every 70 steps while a bond is broken. If a trial's state is lower, and the atom or group that gains the moment is loose, that gets the difference back as motion, having been pulled back by too high a state. Otherwise the difference is lost. Whatever comes clear of the slab is taken out of the cell, and its energy is corrected for the rest of its way by calculating it and the slab apart. The run ends 60 fs after the last atom had 1 eV or was on its way out, or at a limit of time or steps. It goes on for up to 510 fs after the hardest collision while a halogen, or a projectile heavier than He, is driven in and most of the energy is potential, since it may then rebound. If a bond has changed, an atom other than H is over 2 Å from its place, or the slab has gained or lost an atom, it's then relaxed with its back held, which is a sudden quench.", "surface": "The slab was cut from a glass that the learned potential PET-MAD-S 1.6 quenched from the melt, and that r²SCAN+rVV10 relaxed to zero stress. Its lower part is held, and carries three split water molecules. That potential placed the water, and annealed the slab, and r²SCAN+rVV10 then chose among several forms. The top's F atoms took the places of the hydroxyls from four split water molecules. This is one patch of 1.1 nm² of one glass, whose sites differ from each other and from other patches'. All that, and any count in its name, describes the surface as it was first made. A further search with nothing added, on learned potentials and then in DFT, found a rearranged form, which is the start here. Its energy against the first, in eV a cell, is -1.16 in r²SCAN+rVV10, -1.45 in RPBE and -1.20 in rev-vdW-DF2. Back bonds broken: 5 Al–O and 3 Al–F. New ones: 3 Al–F and 3 Al–O. Some F has gone into the slab, down to 3.6 Å under its top cation. A real surface needn't have this form. For this impact it was repeated sideways, to 2 times the area. The cell is Al₇₂O₁₀₆F₁₆H₁₂, over 222 Å², and 11.4 Å thick. Here only 60 atoms count as its back, and the rest are free.", "known_errors": "This is one trajectory, and no yield or mean. The first collision changes smoothly with the aim and the energy, but what leaves and what damage stays can change wholly with a shift of a few tenths of an Å, as a real surface's vibrations would bring. The surface is undamaged, where one under a plasma is soon disordered. The electrons stay in their ground state, so an ion's neutralisation energy and any heating of the electrons are left out. Along the part of its path that lies no more than 1 Å outside the slab, Lindhard and Scharff's formula puts the projectile's loss to them at 0.6 eV (2% of its energy), which is only a rough guide for so slow an atom, and ignores the slab's gap, which should lessen it. The usual cells' sizes and frictions were tested with the learned potential NEP89 and a ZBL repulsion, on 780 impacts of Ar at 25 to 75 eV on 13 surfaces, against cells of about 800 to 1,500 atoms, which for the amorphous ones were wider but no deeper. The projectile's fate was the same in 97%, and the energy that it kept differed by a mean 0.4% of the impact's. Where either cell lost an atom off its top, both lost as many in about 70%. The counts of broken bonds differed by 28% of their mean. This sort of impact hasn't been checked against measurements.", "depths": "Depths count down from the host's top, which is the highest atom of its own elements in the slab at rest, outside any loose molecule, and are negative above that. Bonds are judged by distance.", "first_atoms_near_the_line_of_flight_in_r²SCAN": [{"atom": "F", "depth_Å": -1.32, "off_the_line_by_Å": 0.84, "bonded_to": "1 Al", "its_shortest_bond_Å": 1.64, "Bader_charge_e": -0.85}, {"atom": "Al", "depth_Å": 0.03, "off_the_line_by_Å": 0.1, "bonded_to": "3 O and 1 F", "its_shortest_bond_Å": 1.64, "Bader_charge_e": 2.48}, {"atom": "O", "depth_Å": 0.0, "off_the_line_by_Å": 1.89, "bonded_to": "3 Al", "its_shortest_bond_Å": 1.79, "Bader_charge_e": -1.66}, {"atom": "O", "depth_Å": 0.72, "off_the_line_by_Å": 1.57, "bonded_to": "3 Al", "its_shortest_bond_Å": 1.74, "Bader_charge_e": -1.63}], "outcome_in_r²SCAN": "The Ar is reflected, and keeps 1.15 eV (4.6% of its energy). Nothing else leaves within 238 fs. Once relaxed, atoms of the slab that have moved by over 1 Å: 1 Al and 1 F (the deepest began level with the host's top). The furthest move is 2.64 Å. Bonds between its remaining atoms that are broken: 2 Al–F. New ones: 2 Al–F (1.70 to 1.79 Å).", "the_trajectory_in_r²SCAN": {"fs": 238, "steps": 112, "the_projectile's_greatest_depth_Å": -1.19, "its_closest_approaches_Å": {"Al": 1.79, "F": 1.65, "O": 2.06}, "what_came_clear": [{"what": "Ar", "through": "the top", "clear_after_fs": 179, "kinetic_energy_far_away_eV": 1.15, "degrees_from_the_normal": 42, "turned_by_degrees": 138, "cost_of_the_rest_of_its_way_when_taken_out_eV": 0.02}], "greatest_kinetic_energy_of_one_of_the_slab's_atoms_eV": {"Al": {"in_the_trajectory": 3.23, "from_a_head-on_collision_of_two_free_atoms": 24.06}, "O": {"in_the_trajectory": 1.77, "from_a_head-on_collision_of_two_free_atoms": 20.42}, "F": {"in_the_trajectory": 12.47, "from_a_head-on_collision_of_two_free_atoms": 21.84}}, "where_the_energy_is_at_the_end_eV": {"the_motion_of_all_that_left": 1.15, "the_motion_of_all_that_stayed": 7.72, "potential_energy": 10.81, "taken_up_by_friction": 5.4, "lost_by_the_total's_error": -0.09}, "some_steps": {"columns": ["fs", "the projectile's depth, Å", "its kinetic energy, eV", "its nearest atom, Å", "the slab's kinetic energy, eV", "the potential energy, eV"], "rows": [[1.2, -4.44, 25.02, "F 3.23", 0.0, -0.02], [7.1, -3.79, 24.87, "F 2.61", 0.0, 0.12], [13.0, -3.15, 23.35, "F 2.03", 0.06, 1.56], [20.4, -2.44, 14.85, "F 1.65", 3.47, 6.69], [29.5, -1.81, 9.28, "Al 1.95", 12.71, 2.93], [41.2, -1.32, 3.07, "Al 1.88", 13.7, 8.17], [63.4, -1.21, 1.36, "Al 2.60", 10.72, 12.85], [91.9, -1.49, 0.93, "F 2.35", 9.73, 14.12], [120.9, -1.96, 1.17, "F 2.95", 9.21, 13.57], [146.0, -2.41, 1.2, "F 3.42", 8.78, 13.04], [173.7, -2.91, 1.17, "F 3.90", 8.95, 12.03], [215.4, null, null, null, 9.01, 10.38]]}}, "the_hardest_collision": {"about": "The step with the greatest force on the projectile, before anything had left. Its potential energy counts from the slab at rest and the projectile far away, and is a single point in each method on r²SCAN's structures.", "fs": 20.4, "depth_Å": -2.44, "nearest_atom": "F", "distance_Å": 1.65, "r²SCAN_force_eV_per_Å": 21.9, "the_projectile's_kinetic_energy_eV": 14.85, "potential_energy_eV": {"r²SCAN": 6.68, "r²SCAN+rVV10": 6.59, "PBEsol": 6.3, "RPBE": 7.0}, "the_methods'_spread": "0.70 eV, which is 3% of the impact's energy"}, "afterwards": {"about": "The slab was relaxed in r²SCAN to forces of 0.07 eV/Å, which can leave a few tenths of an eV of strain. The lasting energy is that of this slab, and of each atom or group that was taken out, relaxed and at rest, over the untouched slab's and the free projectile's. The other methods' are single points on r²SCAN's structures.", "lasting_energy_eV (negative is downhill)": {"r²SCAN": 1.4, "r²SCAN+rVV10": 1.4, "PBEsol": 1.28, "RPBE": 1.15}, "methods_on_its_sign": "they agree", "starting_places_with_no_like_atom_within_1_Å": "1 Al and 1 F", "the_furthest_moves_of_over_1_Å": ["F from 0.84 -0.04 1.32 to 2.62 -1.23 -0.21", "Al from -0.09 -0.03 -0.03 to -0.60 -0.05 -1.07"]}, "starting_structure": {"about": "36 atoms at and beneath the first contact, relaxed in r²SCAN. All places are in Cartesian Å, with x and y from the aim, and z from the host's top. The line of flight crosses x = y = 0 at z = -0.03.", "cell": [[10.29, 10.699, 0.0], [-10.437, 10.699, 0.0], [0.0, 0.0, 25.4]], "r²SCAN_gap_on_these_k-points_eV": 4.71, "atoms": ["F 0.84 -0.04 1.32", "F -3.97 0.48 1.28", "F -0.63 -3.35 0.71", "O -1.75 -0.73 0.00", "Al -0.09 -0.03 -0.03", "Al -3.21 0.27 -0.18", "F -0.14 4.09 -0.18", "Al -1.12 -2.36 -0.52", "O -0.24 1.56 -0.72", "O -2.91 1.94 -0.84", "Al -1.38 2.95 -0.97", "O 0.38 -1.46 -1.09", "O -4.14 -0.83 -1.27", "O -2.56 4.35 -1.28", "O -2.47 -3.30 -1.28", "O 4.67 1.48 -1.32", "O 1.94 2.93 -1.50", "Al -4.09 -2.59 -1.58", "Al -3.96 3.23 -1.60", "Al 0.94 4.45 -1.61", "Al 3.66 2.79 -1.72", "F 1.83 0.42 -1.94", "O -0.16 -4.71 -2.01", "Al 4.90 -0.02 -2.14", "Al 1.81 -1.39 -2.23", "Al 0.72 1.77 -2.27", "O 2.26 -3.10 -2.45", "O -0.38 3.31 -2.53", "O 3.66 -1.18 -2.54", "F -0.76 0.61 -2.94", "Al 1.06 -4.13 -3.15", "O -1.79 -2.10 -3.55", "O 0.89 -1.23 -3.78", "Al -0.81 -0.79 -3.98", "O 1.10 2.01 -4.11", "Al -0.14 3.32 -4.34"]}, "run_times": ["r²SCAN relaxation in VASP (206 atoms): 4,001 s on 32 vCPUs (AMD EPYC).", "single points of a free atom or molecule in VASP, in several spin states (r²SCAN) (1 atoms): 32 s on 16 vCPUs (AMD EPYC).", "a leg of a r²SCAN trajectory in VASP, 3 runs (207 atoms): 5,123 to 7,485 s each on 32 vCPUs (AMD EPYC, Intel Xeon).", "r²SCAN relaxation in VASP, after an impact (206 atoms): 4,705 s on 32 vCPUs (AMD EPYC).", "single points in VASP (r²SCAN, r²SCAN+rVV10, PBEsol, RPBE), 3 runs (206 to 207 atoms): 541 to 787 s each on 32 vCPUs (AMD EPYC, Intel Xeon).", "single points of a free atom or molecule in VASP, in several spin states (r²SCAN, r²SCAN+rVV10, PBEsol, RPBE) (1 atoms): 54 s on 16 vCPUs (AMD EPYC).", "r²SCAN single point in VASP, with Bader's charges by critic2 (206 atoms): 301 s on 32 vCPUs (AMD EPYC)."]}